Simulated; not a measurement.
{"formula": "RbPa2SbS8", "space_group": "Cm", "property": "Bader charges", "method": {"name": "r²SCAN+rVV10, with Bader's analysis of the density", "program": "our DFT code", "known_error": "In our tests on over 100 crystals, our DFT code's and VASP's mean charges of an element differed by 0.01 e in the median, and by about 0.3 e at most, in perchlorates, where our DFT code's match a calculation with all the electrons."}, "notes": ["Sites are numbered by element in the order of the structure's list, and are given only where an element's atoms differ by 0.05 e or more.", "A Bader charge is not an oxidation state: in a salt it's usually smaller, and in an alloy it also counts how the atoms share the space.", "Our own script averages the atoms' charges, and gives any maximum of the density on a bond between two like atoms of a non-metal or metalloid to those atoms.", "The values leave out spin–orbit coupling.", "The remaining notes are on the crystal's structure and ground state.", "Few compounds of Pa have been made, so a missing competing phase is likelier than usual.", "Without spin–orbit coupling, a narrow gap in r²SCAN+rVV10 of a compound of Sb, Te, Hg or Tl can be too wide as well as too narrow.", "With spin–orbit coupling a gap in r²SCAN+rVV10 is usually too narrow, so it needn't be nearer the real one than the gap without."], "values": {"mean_charges_e": {"Rb": 0.82, "Pa": 2.33, "Sb": 1.26, "S": -0.84}, "charges_of_unlike_sites_e": {"S1": -0.93, "S2": -0.92, "S3": -0.87, "S4": -0.59, "S5": -0.99}, "mean_basin_volumes_Å3": {"Rb": 25.2, "Pa": 18.3, "Sb": 26.5, "S": 26.9}}, "structure": {"cell": {"a": 7.801, "b": 10.847, "c": 7.452, "beta": 105.94}, "sites": [["Rb", "2a", 0, 0, 0], ["Pa", "4b", 0.1162, 0.2501, 0.5016], ["Sb", "2a", 0.4534, 0, 0.8379], ["S", "2a", 0.1516, 0, 0.6306], ["S", "2a", 0.649, 0, 0.6344], ["S", "4b", 0.316, 0.149, 0.3024], ["S", "4b", 0.3155, 0.3988, 0.3208], ["S", "4b", 0.436, 0.2424, 0.7682]], "relaxed_in": "r²SCAN+rVV10", "starting_structure": "a guess, made by putting other elements into another crystal's structure, and relaxing or resizing it with learned potentials"}, "ground_state": {"method": "r²SCAN+rVV10", "program": "our DFT code", "energy_above_hull_meV_per_atom": 2, "magnetic_order": "none"}, "run_times": {"this_property": ["Our DFT code, r²SCAN+rVV10 single point with Bader charges (12 atoms, 128 k-points): 33 s on 16 vCPUs (Intel Xeon)."]}}